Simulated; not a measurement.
{"property": "segregation of a dopant, solute or vacancy to a planar fault", "host": "Ta", "host_structure": "bcc", "fault": "coherent twin boundary on (1 1 2)", "guest": "Fe on a site of Ta", "series": ["Guests on sites of Ta at the coherent twin boundary on (1 1 2) in bcc Ta"], "definition": "A segregation energy is that of the cell with the guest at a site, less that with it at the reference, 8.8 Å from the fault's middle. A negative one means that the fault binds the guest. The crystal is mirrored across the boundary. As the clean fault relaxed, its two sides moved 0.5 Å sideways from the ideal structure's.", "method": "r²SCAN, with plane waves and PAW, in a fixed periodic cell of 156 sites, in which the faults lie 18 Å apart and the guest 9.3 Å from its images. The learned potential PET-MAD, which knows no charge, relaxed 15 starts, with the guest or its neighbours pushed off each site. r²SCAN relaxed every atom, from each ideal site, keeping each start's symmetry, with each grain's centre held sideways. The plane waves faded out smoothly about a cutoff of 510 eV, with Gaussian smearing of 0.2 eV, and energies are taken to zero width. It was relaxed on 4×4×1 k-points, and its energy is on 7×6×2 (generalised). The DFT code's search for lower electronic states ran on each final structure, on the coarser mesh, and included magnetic ones. PBEsol and RPBE repeated the main sites as single points on r²SCAN's structures, at 390 and 390 eV. The structures were scaled by 0.993 for PBEsol and 1.010 for RPBE, which brings the pure host to that functional's own volume. There is no spin–orbit coupling, and no vibration or temperature. Neighbours are listed out to 3.49 Å, or to 1.22 times the nearest one's distance if that is more.", "known_errors": "These segregation energies haven't been checked against measurements. Wider or longer cells, or denser k-meshes, moved the energies of ten substitutional solutes in nonmagnetic elemental metals by 0.005 eV (5%) on average, and at most by 0.02. Larger cells weren't tried in compounds. A search with three times the starts and no symmetry changed one of 13 cases drawn at random, none of them an interstitial, by over 0.01 eV. That was Ni in TiN, by 0.06, which can leave its site in several directions. A metal's expansion is an estimate, corrected by the finer mesh's stress and a guessed stiffness, and can differ by 0.05 Å from its relaxed structure's.", "doubts": ["Some of these results are doubtful; see the notes after them."], "segregation_energy_on_the_site_nearest_the_fault's_middle_eV": {"r2SCAN": 0.088, "PBEsol": 0.148, "RPBE": 0.156}, "agreement": "The methods agree on the sign. They span 0.068, or 52% of their mean size.", "lowest_site_near_the_fault": {"height_ang": -2.08, "segregation_energy_eV": {"r2SCAN": -0.023, "PBEsol": 0.019, "RPBE": 0.008}}, "sites": [{"height_ang": -0.67, "segregation_energy_eV": {"r2SCAN": 0.088, "PBEsol": 0.148, "RPBE": 0.156}, "r2SCAN": {"without_the_guest": {"neighbours_ang": "1 Ta at 2.810, 2 Ta at 2.856, 2 Ta at 2.862, 1 Ta at 2.909, 4 Ta at 3.054, 1 Ta at 3.258, 2 Ta at 3.385", "bader_charge_e": 0.02}, "neighbours_ang": "2 Ta at 2.752, 1 Ta at 2.761, 2 Ta at 2.775, 1 Ta at 2.804, 2 Ta at 3.051, 2 Ta at 3.071, 1 Ta at 3.222, 2 Ta at 3.391", "move_off_the_site_ang": 0.06, "bader_charge_e": -0.58, "moment_muB": 2.29, "segregation_on_the_coarser_mesh_eV": 0.105}}, {"height_ang": -2.08, "segregation_energy_eV": {"r2SCAN": -0.023, "PBEsol": 0.019, "RPBE": 0.008}, "r2SCAN": {"without_the_guest": {"neighbours_ang": "1 Ta at 2.810, 1 Ta at 2.824, 2 Ta at 2.843, 2 Ta at 2.856, 2 Ta at 2.862, 1 Ta at 3.281, 2 Ta at 3.289, 2 Ta at 3.385", "bader_charge_e": -0.04}, "neighbours_ang": "1 Ta at 2.717, 1 Ta at 2.742, 2 Ta at 2.758, 2 Ta at 2.771, 2 Ta at 2.817, 1 Ta at 3.254, 2 Ta at 3.308, 2 Ta at 3.407", "move_off_the_site_ang": 0.05, "bader_charge_e": -0.7, "moment_muB": 1.86, "segregation_on_the_coarser_mesh_eV": -0.012}}, {"height_ang": -3.38, "segregation_energy_eV": {"r2SCAN": 0.091}, "r2SCAN": {"without_the_guest": {"neighbours_ang": "2 Ta at 2.843, 3 Ta at 2.862, 2 Ta at 2.868, 1 Ta at 2.909, 1 Ta at 3.258, 2 Ta at 3.289, 2 Ta at 3.301, 1 Ta at 3.318", "bader_charge_e": 0.02}, "neighbours_ang": "1 Ta at 2.763, 2 Ta at 2.778, 4 Ta at 2.797, 1 Ta at 2.832, 1 Ta at 3.278, 2 Ta at 3.308, 1 Ta at 3.321, 2 Ta at 3.326", "move_off_the_site_ang": 0.01, "bader_charge_e": -0.66, "moment_muB": 1.86, "segregation_on_the_coarser_mesh_eV": 0.096}}, {"height_ang": -7.44, "segregation_energy_eV": {"r2SCAN": -0.014}, "r2SCAN": {"without_the_guest": {"neighbours_ang": "7 Ta at 2.862, 1 Ta at 2.866, 3 Ta at 3.302, 3 Ta at 3.309", "bader_charge_e": 0.0}, "neighbours_ang": "1 Ta at 2.771, 2 Ta at 2.780, 4 Ta at 2.785, 1 Ta at 2.791, 1 Ta at 3.311, 1 Ta at 3.318, 4 Ta at 3.337", "move_off_the_site_ang": 0.0, "bader_charge_e": -0.7, "moment_muB": 1.75, "segregation_on_the_coarser_mesh_eV": -0.013}}, {"height_ang": -8.79, "role": "the reference", "stands_at_eV": 0.0, "r2SCAN": {"without_the_guest": {"neighbours_ang": "8 Ta at 2.862, 6 Ta at 3.307", "bader_charge_e": 0.0}, "neighbours_ang": "2 Ta at 2.775, 4 Ta at 2.785, 2 Ta at 2.791, 2 Ta at 3.314, 4 Ta at 3.340", "move_off_the_site_ang": 0.0, "bader_charge_e": -0.7, "moment_muB": 1.74}}], "relaxation_volume_at_the_reference_from_the_cell's_pressure_r2SCAN_ang3": -6.9, "clean_fault_r2SCAN": {"energy_mJ_per_m2": 255, "expansion_along_the_normal_ang": 0.04, "volume_for_each_site_ang3": 18.09}, "perfect_crystal_r2SCAN": {"space_group": "Im-3m (229)", "unstrained_cell_to_which_the_indices_refer": {"a_ang": 3.305, "b_ang": 3.305, "c_ang": 3.305, "alpha": 90.0, "beta": 90.0, "gamma": 90.0}, "bulk_modulus_at_fixed_shape_and_sites_GPa": 200}, "structures_r2SCAN": {"about": "The atoms are those nearest the guest, in Å from it, with z along the fault's normal.", "cell_ang": [[0.0, -9.348, 0.0], [8.587, 4.674, 0.0], [0.0, 0.0, 35.15]], "at_a_height_of_-0.67_ang": ["Fe 0.000 0.000 0.000", "Ta -0.515 0.000 2.703", "Ta -2.752 0.000 0.048", "Ta 2.760 0.000 0.060", "Ta 0.834 -2.296 -1.316", "Ta 0.834 2.296 -1.316", "Ta -1.033 0.000 -2.607", "Ta -1.414 2.328 1.374", "Ta -1.414 -2.328 1.374", "Ta 1.441 -2.321 1.403", "Ta 1.441 2.321 1.403", "Ta 1.828 0.000 -2.653", "Ta -2.015 2.370 -1.349", "Ta -2.015 -2.370 -1.349", "Ta 2.329 0.000 2.830", "Ta -3.396 0.000 2.773", "Ta 3.707 -2.321 -1.322", "Ta 3.707 2.321 -1.322", "Ta -0.077 -2.336 -3.979", "Ta -0.077 2.336 -3.979", "Ta 0.007 4.674 0.070", "Ta -3.903 0.000 -2.629", "Ta 0.393 -2.326 4.085", "Ta 0.393 2.326 4.085", "Ta -4.277 2.338 1.402", "Ta -4.277 -2.338 1.402"], "at_the_reference": ["Fe 0.000 0.000 0.000", "Ta 0.938 0.000 2.611", "Ta -0.938 0.000 -2.611", "Ta 0.922 -2.279 -1.308", "Ta -0.922 2.279 1.308", "Ta 0.922 2.279 -1.308", "Ta -0.922 -2.279 1.308", "Ta 2.791 0.000 -0.004", "Ta -2.791 0.000 0.004", "Ta 1.905 0.000 -2.711", "Ta -1.905 0.000 2.711", "Ta 1.936 -2.362 1.352", "Ta -1.936 2.362 -1.352", "Ta 1.936 2.362 1.352", "Ta -1.936 -2.362 -1.352", "Ta 0.006 -2.333 4.016", "Ta -0.006 -2.333 -4.016", "Ta 0.006 2.333 4.016", "Ta -0.006 2.333 -4.016", "Ta -3.797 2.340 1.336", "Ta 3.797 -2.340 -1.336", "Ta -3.797 -2.340 1.336", "Ta 3.797 2.340 -1.336", "Ta 3.815 0.000 2.678", "Ta -3.815 0.000 -2.678", "Ta 0.000 -4.674 0.000"]}, "notes_on_the_results": {"doubts": ["In PBEsol the largest moments at the main sites are 0, 0 and 0 μB, unlike r²SCAN's, so its energies are of another magnetic state.", "In RPBE the largest moments at the main sites are 0.47, 1.39 and 0.98 μB, unlike r²SCAN's, so its energies are of another magnetic state."]}, "run_times": ["r²SCAN relaxation of the perfect crystal, in the DFT code (1 atoms): 18 s on 8 vCPUs (AMD EPYC).", "a search of a boundary's structures on the learned potential PET-MAD (26 atoms): 58 s on 16 vCPUs (AMD EPYC).", "r²SCAN relaxation of a fault, with single points of it and of the perfect crystal, in the DFT code, in which at least one calculation stopped for want of memory (26 atoms): 2,275 s on 16 vCPUs (AMD EPYC).", "a search of a guest's sites and forms on the learned potential PET-MAD (156 atoms): 41 s on 16 vCPUs (AMD EPYC).", "r²SCAN runs of the wide cell without a guest, in the DFT code, 2 runs (156 atoms): 797 to 1,662 s each on 16 vCPUs (AMD EPYC, AMD EPYC 9755).", "r²SCAN relaxation and single point of a guest at one site, in the DFT code (156 atoms): 5,958 s on 32 vCPUs (AMD EPYC).", "r²SCAN relaxation and single point of a guest at one site, in the DFT code, 4 runs (156 atoms): 173 to 197 s each on one H100.", "PBEsol search for the perfect crystal's volume, in the DFT code (1 atoms): 7 s on 8 vCPUs (AMD EPYC).", "PBEsol single points on r²SCAN's structures, in the DFT code, 3 runs (156 atoms): 77 to 92 s each on one H100.", "RPBE search for the perfect crystal's volume, in the DFT code (1 atoms): 6 s on 8 vCPUs (AMD EPYC).", "RPBE single points on r²SCAN's structures, in the DFT code, 3 runs (156 atoms): 73 to 111 s each on one H100."]}